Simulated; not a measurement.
{"formula": "Ag2AsO4", "space_group": "Fddd", "property": "orbital make-up of the electronic states", "method": {"name": "r²SCAN, with Löwdin's projections of the states", "program": "our DFT code", "known_error": "In our tests on 61 crystals, our DFT code and VASP agreed within 0.05 eV on a centre and 1 point on a share nine times in ten, but another choice of orbitals often changes a share by 10 to 60% of itself, and typically moves a centre by 0.1 eV, or by 0.3 for an early metal's d and 0.7 for a metal's p."}, "notes": ["Our DFT code projects the states on free atoms' orbitals, made orthogonal by Löwdin's method, and our own script averages over energy, so counts and shares are approximate.", "A shell's centre is the mean energy of the middle 80% of its filled states, over all its element's atoms, and its marks are the means around their 10% and 90% points. Its count includes its share of the bonds, so a formally empty shell has one too.", "What a shell has below the lowest energy that is counted, as in the 2s bands of N, O and F, is left out, so its count can be short.", "Energies are from the Fermi level, and states are counted down to −12 eV, or −17 for As 4s. A shell may have gaps between its marks, so its centre is a mean and needn't be a level. Weight in a distant band can pull a mark far out, and the centre too.", "Densities of states are of both spins, and are converged to about 5%, except beside narrow peaks and in dips. Those at the Fermi level are averaged over about 0.1 eV, so beside a steep edge they take in its tail.", "The rest of the states lies in shells that aren't named, such as most elements' outer s, or in no orbital, as between the atoms. Most metals' empty p shells aren't projected on, so their neighbours' counts and shares take in part of that weight.", "The remaining notes are on the crystal's structure and ground state.", "Without a U, r²SCAN can turn an insulating oxide or halide with moments into a metal.", "r²SCAN can give a metal moments that are too large, or that the real one lacks, and can choose the wrong order."], "structure": {"origin_choice": 2, "cell": {"a": 6.004, "b": 10.285, "c": 12.273}, "sites": [["Ag", "16f", 0.125, 0.4521, 0.125], ["As", "8a", 0.125, 0.125, 0.125], ["O", "32h", 0.0344, 0.2741, 0.4524]], "relaxed_in": "r²SCAN", "starting_structure": "a guess, made by putting other elements into another crystal's structure, and relaxing or resizing it with learned potentials"}, "values": {"filled_shells": {"Ag 4d": {"electrons_per_atom": 9.6, "centre_eV": -2.47, "lower_mark_eV": -4.5, "upper_mark_eV": -1.0}, "As 4s": {"electrons_per_atom": 0.5, "centre_eV": -9.53, "lower_mark_eV": -9.7, "upper_mark_eV": -7.2}, "As 4p": {"electrons_per_atom": 1.2, "centre_eV": -5.81, "lower_mark_eV": -6.7, "upper_mark_eV": -2.5}, "O 2p": {"electrons_per_atom": 5.0, "centre_eV": -3.79, "lower_mark_eV": -6.9, "upper_mark_eV": -1.1}}, "states_at_the_fermi_level_per_eV_per_atom": 0.26, "mean_states_per_eV_per_atom_in_ranges_from_the_fermi_level": {"−1.5 to 0 eV": 0.66, "−0.3 to 0 eV": 0.38, "0 to 0.3 eV": 0.26, "0 to 1.5 eV": 0.095}, "shares_at_the_fermi_level_percent": {"Ag 4d": 52, "O 2p": 42, "As 4p": 1, "the rest": 5}, "states_at_the_fermi_level_per_eV_per_atom_of_its_element": {"Ag 4d": 0.47, "As 4s": 0.002, "As 4p": 0.016, "O 2p": 0.19}}, "ground_state": {"method": "r²SCAN", "program": "our DFT code", "energy_above_hull_meV_per_atom": 0, "magnetic_order": "ferromagnetic"}, "notes_on_the_results": {"notes": ["Within 1.5 eV of the Fermi level the density of states, per eV and atom and averaged over about 0.1 eV, is highest (1.39) at the lower end of that range. Unaveraged, it is under 0.002, as in a gap or a very light band, from about +0.47 to +1.37 eV."]}, "run_times": {"this_property": ["Our DFT code, r²SCAN single point with density of states (14 atoms, 8×8×8 k-mesh, 14×14×14 k-mesh for the density of states, spin-polarised): 77 s on 16 vCPUs (AMD EPYC)."]}}